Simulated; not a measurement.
{"formula": "Y2Ni4Al5", "space_group": "Fmmm", "property": "orbital make-up of the electronic states", "method": {"name": "r²SCAN, with Löwdin's projections of the states", "program": "our DFT code", "known_error": "In our tests on 61 crystals, our DFT code and VASP agreed within 0.05 eV on a centre and 1 point on a share nine times in ten, but another choice of orbitals often changes a share by 10 to 60% of itself, and typically moves a centre by 0.1 eV, or by 0.3 for an early metal's d and 0.7 for a metal's p."}, "notes": ["Our DFT code projects the states on free atoms' orbitals, made orthogonal by Löwdin's method, and our own script averages over energy, so counts and shares are approximate.", "A shell's centre is the mean energy of the middle 80% of its filled states, over all its element's atoms, and its marks are the means around their 10% and 90% points. Its count includes its share of the bonds, so a formally empty shell has one too.", "Energies are from the Fermi level, and states are counted down to −12 eV, or −17 for Y 4d and Al 3p. A shell may have gaps between its marks, so its centre is a mean and needn't be a level. Weight in a distant band can pull a mark far out, and the centre too.", "Densities of states are of both spins, and are converged to about 5%, except beside narrow peaks and in dips. Those at the Fermi level are averaged over about 0.1 eV, so beside a steep edge they take in its tail.", "The rest of the states lies in shells that aren't named, such as most elements' outer s, or in no orbital, as between the atoms. Most metals' empty p shells aren't projected on, so their neighbours' counts and shares take in part of that weight.", "The d shell of Y is wide enough to take in part of the neighbours' states, so its weight in the filled states and at the Fermi level can be too high."], "values": {"filled_shells": {"Y 4d": {"electrons_per_atom": 2.1, "centre_eV": -2.24, "lower_mark_eV": -5.7, "upper_mark_eV": -0.4}, "Ni 3d": {"electrons_per_atom": 8.9, "centre_eV": -2.01, "lower_mark_eV": -3.1, "upper_mark_eV": -1.0}, "Al 3p": {"electrons_per_atom": 2.4, "centre_eV": -3.33, "lower_mark_eV": -7.0, "upper_mark_eV": -0.6}}, "states_at_the_fermi_level_per_eV_per_atom": 0.39, "mean_states_per_eV_per_atom_in_ranges_from_the_fermi_level": {"−1.5 to 0 eV": 0.82, "−0.3 to 0 eV": 0.34, "0 to 0.3 eV": 0.36, "0 to 1.5 eV": 0.39}, "shares_at_the_fermi_level_percent": {"Ni 3d": 37, "Al 3p": 33, "Y 4d": 22, "the rest": 8}, "states_at_the_fermi_level_per_eV_per_atom_of_its_element": {"Y 4d": 0.46, "Ni 3d": 0.4, "Al 3p": 0.28}}, "structure": {"cell": {"a": 5.238, "b": 9.01, "c": 15.148}, "sites": [["Y", "8i", 0, 0, 0.3675], ["Ni", "16m", 0, 0.1573, 0.1297], ["Al", "4a", 0, 0, 0], ["Al", "8e", 0.25, 0.25, 0], ["Al", "8f", 0.25, 0.25, 0.25]], "relaxed_in": "r²SCAN", "starting_structure": "a guess, made by putting other elements into a known structure and scaling its cell"}, "ground_state": {"method": "r²SCAN", "program": "our DFT code", "energy_above_hull_meV_per_atom": 84, "magnetic_order": "none"}, "notes_on_the_results": {"notes": ["Within 1.5 eV of the Fermi level the density of states, per eV and atom and averaged over about 0.1 eV, is highest (1.63) at −1.20 eV. Within 1.5 eV of the Fermi level it is lowest (0.31) at −0.20 eV."]}, "run_times": {"this_property": ["Our DFT code, r²SCAN single point with density of states (11 atoms, 8×8×8 k-mesh, 15×15×15 k-mesh for the density of states): 30 s on 16 vCPUs (AMD EPYC)."]}}